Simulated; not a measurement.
{"formula": "Sr3AgSi2", "space_group": "Pnma", "property": "orbital make-up of the electronic states", "method": {"name": "r²SCAN, with Löwdin's projections of the states", "program": "our DFT code", "known_error": "In our tests on 61 crystals, our DFT code and VASP agreed within 0.05 eV on a centre and 1 point on a share nine times in ten, but another choice of orbitals often changes a share by 10 to 60% of itself, and typically moves a centre by 0.1 eV, or by 0.3 for an early metal's d and 0.7 for a metal's p."}, "notes": ["Our DFT code projects the states on free atoms' orbitals, made orthogonal by Löwdin's method, and our own script averages over energy, so counts and shares are approximate.", "A shell's centre is the mean energy of the middle 80% of its filled states, over all its element's atoms, and its marks are the means around their 10% and 90% points. Its count includes its share of the bonds, so a formally empty shell has one too.", "Energies are from the Fermi level, and states are counted down to −12 eV, or −17 for Si 3p. A shell may have gaps between its marks, so its centre is a mean and needn't be a level. Weight in a distant band can pull a mark far out, and the centre too.", "Densities of states are of both spins, and are converged to about 5%, except beside narrow peaks and in dips. Those at the Fermi level are averaged over about 0.1 eV, so beside a steep edge they take in its tail.", "The rest of the states lies in shells that aren't named, such as most elements' outer s, or in no orbital, as between the atoms. Most metals' empty p shells aren't projected on, so their neighbours' counts and shares take in part of that weight.", "The empty d shell of Sr is projected on for the shares, and not for the counts.", "The d shell of Sr is wide enough to take in part of the neighbours' states, so its weight at the Fermi level can be too high."], "values": {"filled_shells": {"Ag 4d": {"electrons_per_atom": 9.8, "centre_eV": -4.94, "lower_mark_eV": -5.6, "upper_mark_eV": -4.5}, "Si 3p": {"electrons_per_atom": 4.0, "centre_eV": -1.05, "lower_mark_eV": -3.1, "upper_mark_eV": -0.2}}, "states_at_the_fermi_level_per_eV_per_atom": 0.69, "mean_states_per_eV_per_atom_in_ranges_from_the_fermi_level": {"−1.5 to 0 eV": 0.81, "−0.3 to 0 eV": 0.99, "0 to 0.3 eV": 0.32, "0 to 1.5 eV": 0.38}, "shares_at_the_fermi_level_percent": {"Si 3p": 63, "Sr 4d": 27, "Ag 4d": 4, "the rest": 6}, "states_at_the_fermi_level_per_eV_per_atom_of_its_element": {"Sr 4d": 0.38, "Ag 4d": 0.16, "Si 3p": 1.29}}, "structure": {"cell": {"a": 12.582, "b": 4.464, "c": 12.839}, "sites": [["Sr", "4c", 0.0586, 0.25, 0.1226], ["Sr", "4c", 0.2008, 0.25, 0.8065], ["Sr", "4c", 0.3802, 0.25, 0.0561], ["Ag", "4c", 0.1289, 0.25, 0.3694], ["Si", "4c", 0.3026, 0.25, 0.4851], ["Si", "4c", 0.468, 0.25, 0.8144]], "relaxed_in": "r²SCAN", "starting_structure": "a guess, made by putting other elements into a known structure and scaling its cell"}, "ground_state": {"method": "r²SCAN", "program": "our DFT code", "energy_above_hull_meV_per_atom": 84, "magnetic_order": "none"}, "notes_on_the_results": {"notes": ["Within 1.5 eV of the Fermi level the density of states, per eV and atom and averaged over about 0.1 eV, is highest (1.09) at −0.15 eV. It stays above half of that from −1.38 to +0.08 eV. Within 1.5 eV of the Fermi level it is lowest (0.15) at +0.30 eV."]}, "run_times": {"this_property": ["Our DFT code, r²SCAN single point with density of states, 2 runs (24 atoms, 72 k-points, 450-point k-mesh for the density of states): 84 s to 1.8 min each on 16 vCPUs (Intel Xeon).", "Of these, the runs added for the analysis of the shells (methods run: r²SCAN) used 29 vCPU-minutes.", "Of these, the runs added for the analysis of the Fermi level (methods run: r²SCAN) used 22 vCPU-minutes.", "A calculation may also rest on runs that weren't added for it."]}}